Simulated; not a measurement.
{"material": "F-43m HoAuSn(100) on P-4m2 CdZnTe₂(100) [zincblende (110)]", "family": "junctions of semiconductors and insulators", "design": {"substrate": "CdZnTe2", "film": "HoAuSn", "fit": 1}, "method": "One abrupt interface between two stoichiometric slabs in vacuum, at 0 K, with the film strained to the substrate. Indices are on the axes of each space group's standard setting. Each crystal was relaxed beforehand in r²SCAN+rVV10 in VASP. The learned potential PET-MAD ranked its faces and endings, and with D3 chose the arrangement, and but for magnetic metals and some other magnets set the film's thinning and inner displacements and each slab's far face, which DFT holds as they are. r²SCAN+rVV10 in our DFT code (PAW, 480 eV, dipole correction) relaxed up to 6 Å on each side of the interface, and the same atoms of each slab alone, for up to three pairs of endings. The values are those of the pair with the highest work of separation less the cost of its two cuts, which is the potential's less what the bare slabs gain in DFT. Band edges are those of the unstrained bulk crystals in HSE06, plus any spin–orbit shift from r²SCAN in VASP, lined up by the atoms' potentials in each slab's middle, and followed to the interface along any field there.", "check_against_measurements": {"summary": "The valence offsets were compared with published measurements on 103 pairs, whatever face was measured, and the conduction offsets on 40, many of them derived from measured gaps. They were 0.91 and 0.93 eV off (root mean square). Half of the valence offsets were within 0.38 eV, but 19 missed by over 1 eV, and the worst by 3.9 eV. Sorted afterwards, those with a face that is said to be made neutral by a partly filled plane, or with a warning of a field, did no better than predicting no change, and those with a gap of over 6 eV were about 1.2 eV off. The work and the dipole are unchecked. About a fifth of the library was added after this comparison: most of its magnets, ordered alloys and semimetals, every crystal of over 24 atoms, and those with Pr, Nd or a noble gas.", "properties": {"valence offset": {"bar": "missed, with a mean error in a change of 0.92 eV, against a bar of 0.35 and 1.76 for predicting no change", "least_change_taken_as_resolved": "0.95 eV"}, "conduction offset": {"bar": "missed, with a mean error in a change of 0.70 eV, against a bar of 0.35 and 1.42 for predicting no change", "least_change_taken_as_resolved": "0.95 eV"}}}, "known_limit": "Where our DFT code holds a lanthanide's 4f shell in the core, it uses pslibrary's PAW files with an added f projector. That projector was set by agreement with VASP, so a repeat in VASP isn't wholly independent.", "warnings": ["Under this face, CdZnTe₂'s ordered cell has planes with unlike shares of Cd and Zn, where a random alloy's are alike. So its bare levels and the values belong to this ordering and ending, and needn't be the alloy's.", "The 4f electrons of Ho are held in the core, as for a trivalent atom, by pslibrary's PAW files with an added f projector that was set by agreement with VASP.", "CdZnTe₂ is a small ordered cell, which stands for a crystal whose mixed atoms are usually disordered. Its gap and band edges may differ from a random one's by a few tenths of an eV.", "Nothing tests how far the two crystals would react in time, or whether this interface could be grown. Other faces, endings or oxygen contents can give very different values."], "caution": "Some of these results are doubtful; see the notes after them.", "substrate": {"formula": "CdZnTe2", "space_group": "P-4m2", "lattice_lengths_A": [4.431, 4.431, 6.381], "face": "(100)", "cells_in_the_ending": 1, "outer_planes_before_relaxing": "CdTe, ZnTe at 2.2 Å", "on_the_relaxed_bare_face": "each element's outermost atom lies at a depth of 0.0 Å for Te, 0.7 Å for Cd and 2.3 Å for Zn", "hse06_gap_eV": 1.53, "r2scan_rvv10_gap_without_spin_orbit_coupling_eV": 1.36, "spin_orbit_coupling_included": true, "bare_ionisation_energy_eV": 5.32, "bare_electron_affinity_eV": 3.79}, "film": {"formula": "HoAuSn", "space_group": "F-43m", "lattice_lengths_A": [6.638, 6.638, 6.638], "face": "(100)", "cells_in_the_ending": 2, "outer_planes_before_relaxing": "Au, Ho₂Sn₂ at 1.7 Å", "on_the_relaxed_bare_face": "each element's outermost atom lies at a depth of 0.0 Å for Au, 1.2 Å for Sn and 1.3 Å for Ho", "note": "The lattice lengths are the unstrained crystal's, and the bare levels the strained film's.", "hse06_gap_eV": 0.04, "r2scan_rvv10_gap_without_spin_orbit_coupling_eV": 0.12, "spin_orbit_coupling_included": true, "bare_ionisation_energy_eV": 3.72, "bare_electron_affinity_eV": 3.68}, "fit": "4 cells of HoAuSn(100) on 3 of CdZnTe₂(100), with [010] along [001], in 84.8 Å² and 144 atoms; the film is strained by +0.1% and −3.9% in the plane and +2.1% along its normal", "values": {"valence_offset_eV": 0.74, "conduction_offset_eV": -0.75, "work_of_separation_J_per_m2": 0.86, "shortest_distance_across_A": 2.77, "interface_dipole_eV": -0.86, "alignment": "straddling (type I), with the lower conduction edge in HoAuSn and the higher valence edge in HoAuSn"}, "standard_errors": {"work_of_separation_J_per_m2": 0.01, "valence_offset_eV": 0.11, "conduction_offset_eV": 0.11, "interface_dipole_eV": 0.06, "shortest_distance_across_A": 0.1}, "definitions": {"valence_offset_eV": "The film's valence edge less the substrate's.", "conduction_offset_eV": "The film's conduction edge less the substrate's.", "work_of_separation_J_per_m2": "The energy to part the interface into two relaxed slabs, with the film still strained.", "shortest_distance_across_A": "The shortest distance between an atom of the substrate and one of the film.", "interface_dipole_eV": "How far joining raises the film's levels against the substrate's, from where a common vacuum level puts them.", "standard_errors": "Rough allowances for tied endings, a field in a slab, charge in r²SCAN's bands or a semimetal's gap on the k-mesh. They aren't statistical, and leave out the method's own error."}, "search": ["the learned potential PET-MAD, with D3's dispersion, relaxed 32 placings of 2 pairs of endings, and has a work of separation of 0.93 J/m² for this one", "CdZnTe₂ ends, before relaxing and in one cell of its face, in CdTe, ZnTe at 2.2 Å", "HoAuSn(100) is made neutral by a partly filled outer plane, and ends, before relaxing and in 2 cells of its face, in Au, Ho₂Sn₂ at 1.7 Å", "CdZnTe₂'s indices are on its ordered cell's axes, and its (100) is the (110) face of its parent zincblende", "the potential has no spin, and was given Y in place of Ho"], "other_endings": ["in the same DFT with CdZnTe₂ ending in ZnTe, CdTe at 2.2 Å, which ranks 0.02 J/m² behind: valence offset +0.95 eV, conduction offset −0.54 eV, dipole −0.75 eV and work of separation 0.84 J/m², with a bare ionisation energy of 5.42 eV for CdZnTe₂ and Au–Zn nearest across (its joined cell's furthest atom, of Zn, moved 1.55 Å; less sure, for a field in a slab, next to no gap in the joined cell, states deep in a bare slab's gap and a rearranged joined cell)", "another pair of endings ties with the first, in this ranking or in the potential's alone, so its values could have come first"], "bonding": "shortest distance across 2.77 Å (Au–Cd, the film's atom first); contacts within 1.17 times their covalent radii and 0.7 Å of both atoms' shortest: Au–Cd 2.4 per nm² at 2.77–3.01 Å, Au–Te 2.4 per nm² at 2.85–2.96 Å, Sn–Cd 2.4 per nm² at 2.95–3.18 Å, Ho–Te 2.4 per nm² at 3.11–3.17 Å, Ho–Cd 4.7 per nm² at 3.21–3.62 Å", "structure": {"cell_A": [[0.0, 6.381, 0.0], [-13.292, 0.0, 0.0], [0.0, 0.0, 60.48]], "symbols": "Zn Te Cd Te Zn Te Cd Te Zn Te Cd Te Zn Te Cd Te Zn Te Cd Te Zn Te Cd Te Zn Te Cd Te Zn Te Cd Te Zn Te Cd Te Zn Te Cd Te Zn Te Cd Te Zn Te Cd Te Zn Te Cd Te Zn Te Cd Te Zn Te Cd Te Au Ho Sn Ho Sn Au Au Ho Sn Ho Sn Au Au Ho Sn Ho Sn Au Au Ho Sn Ho Sn Au Au Ho Sn Ho Sn Au Au Ho Sn Ho Sn Au Au Ho Sn Ho Sn Au Au Ho Sn Ho Sn Au Au Ho Sn Ho Sn Au Au Ho Sn Ho Sn Au Au Ho Sn Ho Sn Au Au Ho Sn Ho Sn Au Au Ho Sn Ho Sn Au Au Ho Sn Ho Sn Au", "substrate_atoms": 60, "positions_from_the_learned_potential_A": [[-6.65, 2.78, 8.5], [-8.86, 1.64, 7.71], [-8.86, 0.09, 10.06], [-6.65, 4.72, 10.22], [-6.65, 3.19, 12.38], [-8.86, 1.73, 12.38], [-8.86, 0.0, 14.6], [-6.65, 4.65, 14.6], [-6.65, 3.19, 16.81], [-8.86, 1.73, 16.81], [-8.86, 0.0, 19.03], [-6.65, 4.65, 19.03], [-6.65, 3.19, 21.24], [-8.86, 1.73, 21.24], [-8.83, 6.36, 23.43], [-6.59, 4.66, 23.44], [-6.57, 3.04, 25.52], [-8.89, 1.78, 25.58], [-8.79, 0.13, 27.87], [-6.79, 4.48, 27.74], [-2.22, 2.78, 8.5], [-4.43, 1.64, 7.71], [-4.43, 0.09, 10.06], [-2.22, 4.72, 10.22], [-2.22, 3.19, 12.38], [-4.43, 1.73, 12.38], [-4.43, 0.0, 14.6], [-2.22, 4.65, 14.6], [-2.22, 3.19, 16.81], [-4.43, 1.73, 16.81], [-4.43, 0.0, 19.03], [-2.22, 4.65, 19.03], [-2.22, 3.19, 21.24], [-4.43, 1.73, 21.24], [-4.42, 0.08, 23.53], [-2.25, 4.67, 23.42], [-2.24, 3.19, 25.6], [-4.39, 1.61, 25.93], [-4.63, 6.22, 28.34], [-2.05, 4.84, 27.7], [-11.08, 2.78, 8.5], [-0.0, 1.64, 7.71], [-13.29, 0.09, 10.06], [-11.08, 4.72, 10.22], [-11.08, 3.19, 12.38], [0.0, 1.73, 12.38], [0.0, 0.0, 14.6], [-11.08, 4.65, 14.6], [-11.08, 3.19, 16.81], [0.0, 1.73, 16.81], [0.0, 0.0, 19.03], [-11.08, 4.65, 19.03], [-11.08, 3.19, 21.24], [0.0, 1.73, 21.24], [-0.02, 0.0, 23.46], [-11.08, 4.7, 23.4], [-11.08, 3.32, 25.63], [-13.27, 1.83, 25.62], [-13.21, 0.44, 28.01], [-11.16, 4.82, 27.81], [-11.27, 2.53, 52.77], [-9.48, 0.85, 51.32], [-12.99, 0.91, 51.4], [-13.06, 4.24, 51.32], [-9.55, 4.17, 51.41], [-11.27, 5.73, 49.64], [-1.3, 2.54, 49.6], [-9.61, 4.14, 47.92], [-12.93, 4.14, 47.91], [-12.92, 0.94, 47.92], [-9.6, 0.94, 47.91], [-11.27, 2.54, 46.21], [-1.3, 5.73, 46.21], [-9.61, 0.94, 44.51], [-12.93, 0.94, 44.51], [-12.93, 4.13, 44.51], [-2.96, 4.13, 44.51], [-11.27, 5.73, 42.82], [-1.3, 2.54, 42.82], [-9.61, 4.13, 41.12], [-12.93, 4.13, 41.12], [-12.93, 0.94, 41.12], [-2.96, 0.94, 41.12], [-11.27, 2.54, 39.43], [-1.3, 5.73, 39.43], [-9.61, 0.94, 37.73], [-12.93, 0.94, 37.73], [-12.93, 4.13, 37.73], [-2.96, 4.13, 37.73], [-11.27, 5.73, 36.04], [-1.3, 2.54, 36.04], [-9.6, 4.14, 34.33], [-12.93, 4.15, 34.31], [-12.93, 0.95, 34.32], [-2.96, 0.93, 34.32], [-11.33, 2.62, 32.58], [-1.24, 5.68, 32.56], [-3.06, 0.89, 30.97], [-13.02, 1.07, 30.88], [-12.68, 4.35, 30.58], [-3.07, 4.17, 31.04], [-1.43, 2.68, 29.34], [-4.63, 2.53, 52.77], [-2.83, 0.85, 51.32], [-6.34, 0.91, 51.4], [-6.41, 4.24, 51.32], [-2.91, 4.17, 51.41], [-4.62, 5.73, 49.64], [-7.94, 2.54, 49.6], [-2.97, 4.14, 47.92], [-6.29, 4.14, 47.91], [-6.27, 0.94, 47.92], [-2.95, 0.94, 47.91], [-4.62, 2.54, 46.21], [-7.94, 5.73, 46.21], [-2.96, 0.94, 44.51], [-6.28, 0.94, 44.51], [-6.28, 4.13, 44.51], [-9.61, 4.13, 44.51], [-4.62, 5.73, 42.82], [-7.94, 2.54, 42.82], [-2.96, 4.13, 41.12], [-6.28, 4.13, 41.12], [-6.28, 0.94, 41.12], [-9.61, 0.94, 41.12], [-4.62, 2.54, 39.43], [-7.94, 5.73, 39.43], [-2.96, 0.94, 37.73], [-6.28, 0.94, 37.73], [-6.28, 4.13, 37.73], [-9.61, 4.13, 37.73], [-4.62, 5.73, 36.04], [-7.94, 2.54, 36.04], [-2.94, 4.14, 34.35], [-6.28, 4.14, 34.33], [-6.3, 0.93, 34.35], [-9.62, 0.95, 34.3], [-4.66, 2.54, 32.67], [-7.9, 5.73, 32.6], [-9.81, 0.79, 30.93], [-6.25, 0.98, 30.85], [-6.21, 4.21, 30.78], [-9.54, 4.08, 30.97], [-8.09, 2.36, 29.36]], "relaxed_positions_A": [[-6.65, 2.78, 8.5], [-8.86, 1.64, 7.71], [-8.86, 0.09, 10.06], [-6.65, 4.72, 10.22], [-6.65, 3.19, 12.38], [-8.86, 1.73, 12.38], [-8.86, 0.0, 14.6], [-6.65, 4.65, 14.6], [-6.65, 3.19, 16.81], [-8.86, 1.73, 16.81], [-8.86, 0.0, 19.03], [-6.65, 4.65, 19.03], [-6.65, 3.19, 21.24], [-8.86, 1.73, 21.24], [-8.83, 6.36, 23.44], [-6.58, 4.67, 23.44], [-6.58, 3.04, 25.53], [-8.9, 1.78, 25.58], [-8.77, 0.19, 27.93], [-6.81, 4.45, 27.77], [-2.22, 2.78, 8.5], [-4.43, 1.64, 7.71], [-4.43, 0.09, 10.06], [-2.22, 4.72, 10.22], [-2.22, 3.19, 12.38], [-4.43, 1.73, 12.38], [-4.43, 0.0, 14.6], [-2.22, 4.65, 14.6], [-2.22, 3.19, 16.81], [-4.43, 1.73, 16.81], [-4.43, 0.0, 19.03], [-2.22, 4.65, 19.03], [-2.22, 3.19, 21.24], [-4.43, 1.73, 21.24], [-4.42, 0.11, 23.56], [-2.26, 4.69, 23.42], [-2.26, 3.24, 25.62], [-4.38, 1.62, 25.96], [-4.64, 6.17, 28.38], [-2.0, 4.9, 27.73], [-11.08, 2.78, 8.5], [-0.0, 1.64, 7.71], [-13.29, 0.09, 10.06], [-11.08, 4.72, 10.22], [-11.08, 3.19, 12.38], [0.0, 1.73, 12.38], [0.0, 0.0, 14.6], [-11.08, 4.65, 14.6], [-11.08, 3.19, 16.81], [0.0, 1.73, 16.81], [0.0, 0.0, 19.03], [-11.08, 4.65, 19.03], [-11.08, 3.19, 21.24], [0.0, 1.73, 21.24], [-0.03, 0.02, 23.49], [-11.08, 4.72, 23.38], [-11.07, 3.35, 25.62], [-13.28, 1.88, 25.62], [-13.17, 0.51, 28.03], [-11.15, 4.87, 27.81], [-11.28, 2.51, 52.7], [-9.49, 0.83, 51.25], [-13.0, 0.89, 51.33], [-13.07, 4.21, 51.26], [-9.56, 4.14, 51.34], [-11.28, 5.71, 49.57], [-1.31, 2.52, 49.54], [-9.63, 4.11, 47.85], [-12.95, 4.12, 47.84], [-12.93, 0.92, 47.85], [-9.61, 0.91, 47.84], [-11.28, 2.51, 46.14], [-1.31, 5.71, 46.14], [-9.62, 0.92, 44.44], [-12.94, 0.92, 44.44], [-12.94, 4.11, 44.44], [-2.97, 4.11, 44.44], [-11.28, 5.71, 42.75], [-1.31, 2.51, 42.75], [-9.62, 4.11, 41.05], [-12.94, 4.11, 41.05], [-12.94, 0.92, 41.05], [-2.97, 0.92, 41.05], [-11.28, 2.51, 39.36], [-1.31, 5.71, 39.36], [-9.62, 0.92, 37.66], [-12.94, 0.92, 37.66], [-12.94, 4.11, 37.66], [-2.97, 4.11, 37.66], [-11.28, 5.71, 35.97], [-1.31, 2.51, 35.97], [-9.61, 4.12, 34.28], [-12.94, 4.13, 34.27], [-12.95, 0.93, 34.28], [-2.96, 0.9, 34.29], [-11.34, 2.59, 32.59], [-1.25, 5.67, 32.54], [-3.06, 0.85, 30.96], [-13.01, 1.03, 30.93], [-12.66, 4.35, 30.55], [-3.09, 4.13, 31.04], [-1.42, 2.68, 29.43], [-4.64, 2.51, 52.7], [-2.84, 0.83, 51.25], [-6.35, 0.89, 51.33], [-6.42, 4.21, 51.26], [-2.92, 4.14, 51.34], [-4.63, 5.71, 49.57], [-7.95, 2.52, 49.54], [-2.98, 4.11, 47.85], [-6.3, 4.12, 47.84], [-6.29, 0.92, 47.85], [-2.96, 0.91, 47.84], [-4.63, 2.51, 46.14], [-7.96, 5.71, 46.14], [-2.97, 0.92, 44.44], [-6.29, 0.92, 44.44], [-6.29, 4.11, 44.44], [-9.62, 4.11, 44.44], [-4.63, 5.71, 42.75], [-7.96, 2.51, 42.75], [-2.97, 4.11, 41.05], [-6.29, 4.11, 41.05], [-6.29, 0.92, 41.05], [-9.62, 0.92, 41.05], [-4.63, 2.51, 39.36], [-7.96, 5.71, 39.36], [-2.97, 0.92, 37.66], [-6.29, 0.92, 37.66], [-6.29, 4.11, 37.66], [-9.62, 4.11, 37.66], [-4.63, 5.71, 35.97], [-7.96, 2.51, 35.97], [-2.94, 4.12, 34.3], [-6.29, 4.11, 34.29], [-6.31, 0.91, 34.3], [-9.63, 0.93, 34.26], [-4.65, 2.5, 32.67], [-7.91, 5.7, 32.6], [-9.8, 0.78, 30.94], [-6.24, 0.94, 30.87], [-6.2, 4.18, 30.8], [-9.57, 4.08, 30.99], [-8.09, 2.39, 29.46]], "largest_force_eV_per_A": 0.017}, "notes_on_the_results": {"warnings": ["The slab of HoAuSn carries a field, by which its levels are put 0.15 eV higher at the interface than in its middle. The values are less sure for that.", "Alone, the slab of HoAuSn has states deep in its gap, as a face that isn't fully reconstructed does. Its bare levels, the dipole and the work may therefore be far from a real surface's, and so may the line-up where the crystals hardly bond.", "r²SCAN all but closes HoAuSn's gap, so its edges are less sure.", "The joined cell has next to no gap in r²SCAN, so the offsets depend on how the states there are filled."]}, "run_times": ["structure search with the learned potential PET-MAD and D3 (144 atoms): 297 s on 16 vCPUs (AMD EPYC).", "r²SCAN+rVV10 potentials and edges of a bulk crystal in our DFT code, 2 runs (3 to 4 atoms): 5 s each on 16 vCPUs (AMD EPYC).", "HSE06 band edges of a bulk crystal in our DFT code (4 atoms): 8 s on 16 vCPUs (AMD EPYC).", "HSE06 band edges of a bulk crystal in our DFT code (3 atoms): 20 s on 16 vCPUs (AMD EPYC).", "r²SCAN+rVV10 relaxation of a slab in our DFT code, 5 runs (60 to 144 atoms): 50 to 1,790 s each on 16 vCPUs (AMD EPYC, Intel Xeon).", "r²SCAN+rVV10 single point of a slab in our DFT code, 5 runs (60 to 144 atoms): 46 to 768 s each on 16 vCPUs (AMD EPYC)."]}